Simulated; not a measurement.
{"material": "amorphous Al₇₄Si₁₉Ti₇ oxide", "family": "silicate, aluminate and oxynitride glasses", "design": {"Al": 74, "Mg": 0, "Sr": 0, "La": 0, "Y": 0, "Sc": 0, "Ta": 0, "Ti": 7, "nitrogen": 0}, "nominal_atomic_percent": {"Al": 28.14, "Si": 7.22, "Ti": 2.66, "O": 61.98}, "method": "One small cell of this glass, which a learned potential quenched from the melt. r²SCAN in the DFT code relaxed the atoms without spin, in a cell whose volume the potential had set, and HSE06 was run on the result. A gap lies between a cell's highest filled and lowest empty levels at Γ, so tail and defect states count. The formation energy is from the elements' crystals and O₂ and N₂ molecules, with no correction. The quench is many orders of magnitude faster than any real melt's, and the glass has no hydrogen or pores, so a deposited film may be denser or lighter. This composition may crystallise or unmix when it is really melted.", "check_against_measurements": "None of these values has been checked against measurements.", "atoms_in_the_cell": {"Al": 22, "O": 49, "Si": 6, "Ti": 2}, "shows_crystalline_order": false, "formation_energy_ev_per_atom": -3.068, "r2scan_gap_ev": 3.003, "hse06_gap_ev": 4.36, "relaxation": {"converged": true, "steps": 6, "energy_change_ev": -0.099, "largest_force_left_ev_per_angstrom": 0.049}, "structure_from_the_learned_potential": {"cubic_cell_side_angstrom": 9.882, "positions_angstrom": {"Al": [[8.783, 4.96, 0.339], [5.001, 1.826, 7.386], [3.644, 6.867, 5.613], [6.449, 6.445, 7.262], [7.383, 2.155, 0.829], [1.273, 5.76, 2.058], [7.084, 7.704, 9.563], [1.896, 1.29, 2.012], [2.338, 7.939, 7.86], [0.378, 6.788, 5.795], [4.905, 1.989, 3.04], [6.973, 4.264, 2.903], [8.912, 1.853, 3.433], [1.845, 3.706, 9.654], [9.097, 8.634, 7.958], [4.169, 6.07, 9.685], [8.271, 6.748, 2.492], [2.07, 3.23, 3.807], [2.573, 1.293, 8.583], [5.753, 7.116, 4.256], [2.351, 8.724, 0.606], [9.22, 9.533, 1.287]], "O": [[6.706, 8.552, 4.112], [8.986, 0.348, 7.385], [2.063, 2.082, 0.42], [4.366, 5.785, 4.212], [2.489, 3.686, 5.383], [7.658, 2.968, 3.716], [1.847, 7.016, 4.718], [3.283, 8.479, 6.455], [6.023, 9.029, 0.215], [2.048, 9.508, 8.816], [6.885, 5.994, 3.31], [9.026, 7.754, 5.07], [7.633, 3.88, 1.234], [4.654, 3.514, 7.177], [2.126, 9.66, 3.97], [5.413, 7.003, 6.001], [0.728, 2.313, 3.12], [7.934, 6.487, 0.762], [8.706, 8.451, 2.602], [8.777, 0.465, 4.423], [3.427, 1.133, 6.798], [9.877, 5.146, 6.141], [4.456, 1.205, 9.046], [7.636, 7.637, 7.832], [5.702, 6.494, 8.905], [6.488, 1.203, 6.867], [5.202, 3.776, 2.864], [3.169, 2.128, 2.937], [8.771, 8.736, 9.716], [4.487, 5.942, 1.527], [1.06, 9.709, 1.443], [3.657, 9.751, 1.278], [5.746, 1.502, 1.472], [2.058, 7.44, 2.132], [9.624, 5.756, 2.791], [4.032, 8.135, 4.038], [8.896, 4.674, 8.566], [7.246, 5.087, 6.59], [0.631, 7.701, 7.353], [8.648, 2.826, 6.735], [8.547, 1.211, 1.737], [2.944, 7.36, 9.464], [3.256, 4.637, 9.291], [4.921, 0.965, 4.445], [7.595, 1.941, 9.052], [0.73, 4.82, 0.623], [2.894, 6.045, 6.992], [2.518, 4.673, 2.762], [1.85, 2.911, 8.036]], "Si": [[4.15, 5.071, 2.801], [8.268, 8.868, 4.212], [7.946, 1.561, 7.493], [8.67, 4.438, 6.98], [5.0, 0.341, 0.479], [2.422, 8.096, 3.611]], "Ti": [[2.992, 4.147, 7.065], [3.588, 0.082, 5.25]]}}, "structure_relaxed_by_dft": {"cubic_cell_side_angstrom": 9.882, "positions_angstrom": {"Al": [[8.758, 4.957, 0.309], [4.999, 1.831, 7.368], [3.654, 6.887, 5.637], [6.464, 6.447, 7.251], [7.398, 2.154, 0.823], [1.25, 5.752, 2.086], [7.097, 7.71, 9.546], [1.892, 1.311, 1.996], [2.338, 7.944, 7.859], [0.369, 6.773, 5.798], [4.928, 1.972, 3.056], [6.972, 4.247, 2.914], [8.892, 1.844, 3.438], [1.84, 3.732, 9.65], [9.104, 8.635, 7.943], [4.172, 6.073, 9.671], [8.288, 6.738, 2.494], [2.066, 3.22, 3.814], [2.556, 1.315, 8.571], [5.76, 7.12, 4.244], [2.364, 8.745, 0.595], [9.227, 9.524, 1.287]], "O": [[6.723, 8.547, 4.063], [8.992, 0.351, 7.378], [2.044, 2.103, 0.418], [4.367, 5.788, 4.206], [2.499, 3.669, 5.379], [7.581, 2.902, 3.724], [1.853, 7.006, 4.736], [3.295, 8.495, 6.465], [6.039, 9.05, 0.188], [2.039, 9.525, 8.814], [6.896, 5.979, 3.306], [8.994, 7.745, 5.112], [7.641, 3.877, 1.249], [4.641, 3.526, 7.192], [2.101, 9.643, 4.003], [5.429, 7.024, 5.988], [0.716, 2.326, 3.113], [7.94, 6.49, 0.767], [8.754, 8.434, 2.616], [8.796, 0.458, 4.43], [3.403, 1.152, 6.779], [9.862, 5.132, 6.128], [4.449, 1.215, 9.035], [7.645, 7.636, 7.83], [5.704, 6.502, 8.895], [6.489, 1.2, 6.876], [5.189, 3.771, 2.863], [3.171, 2.103, 2.95], [8.791, 8.733, 9.711], [4.496, 5.954, 1.524], [1.074, 9.719, 1.441], [3.67, 9.759, 1.263], [5.748, 1.501, 1.468], [2.042, 7.441, 2.15], [9.627, 5.747, 2.867], [4.023, 8.138, 4.058], [8.897, 4.672, 8.546], [7.238, 5.081, 6.574], [0.64, 7.69, 7.353], [8.634, 2.825, 6.722], [8.552, 1.2, 1.742], [2.949, 7.377, 9.473], [3.251, 4.651, 9.286], [4.918, 0.936, 4.459], [7.605, 1.938, 9.05], [0.711, 4.832, 0.641], [2.92, 6.052, 7.016], [2.523, 4.654, 2.746], [1.859, 2.93, 8.03]], "Si": [[4.147, 5.072, 2.79], [8.284, 8.866, 4.221], [7.947, 1.562, 7.486], [8.657, 4.431, 6.964], [5.008, 0.35, 0.459], [2.42, 8.086, 3.632]], "Ti": [[2.992, 4.149, 7.062], [3.564, 0.09, 5.258]]}}, "run_times": ["a learned potential's quench at 7 K/ps in LAMMPS, 4 melts to a run, 4 runs (397 to 400 atoms): 2,873 to 3,052 s each on 4 vCPUs (Intel Xeon).", "a learned potential's quench of 6 small cells in LAMMPS (79 atoms): 176 s on 4 vCPUs (AMD EPYC).", "r²SCAN relaxation, 6 runs (76 to 79 atoms): 17 to 47 s each on 16 vCPUs (AMD EPYC, Intel Xeon).", "r²SCAN single point, 6 runs (76 to 79 atoms): 5 to 8 s each on 16 vCPUs (AMD EPYC, Intel Xeon).", "HSE06 single point, 6 runs (76 to 79 atoms): 15 to 28 s each on 16 vCPUs (AMD EPYC, Intel Xeon)."]}